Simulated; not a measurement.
{"formula": "BaIn2Si3O10", "space_group": "P2_1/m", "property": "infrared spectrum", "method": {"name": "r²SCAN, from the harmonic vibrations at Γ and the Born charges", "program": "dft", "known_error": "In our tests of r²SCAN on 200 measured infrared and Raman lines of 41 crystals, half of the frequencies were within 1.6% and nine in ten within 7%, soft ones worst, but no intensity was compared with a measurement."}, "notes": ["By symmetry, the optical modes are 26Ag + 22Bg, seen in Raman spectra alone; and 21Au + 24Bu, seen in infrared spectra alone.", "Only a few kinds of bond are examined in naming a mode's motion, so it may also stretch others.", "The lines are at their harmonic, transverse frequencies. Stability away from Γ wasn't calculated. Intensities are areas, averaged over directions and for a mole of the formula as it's written. A relative one has the largest as 100, and is null where symmetry forbids the line. Brackets give the direction of the field that is absorbed. Only the main shares of the kinetic energy are given.", "The remaining notes are on the crystal's structure and ground state.", "The gap in r²SCAN is typically 20 to 30% too narrow, by our tests."], "caution": "Some of these results are doubtful; see the notes after them.", "values": {"infrared_active_lines": 45, "strongest_line_cm-1": 1015, "its_intensity_km_per_mol": 1749, "total_intensity_km_per_mol": 11502, "highest_polar_longitudinal_frequency_cm-1": 1099, "lines": [{"frequency_cm-1": 68, "symmetry": "Au (∥ b)", "relative_intensity": 3, "raman_active": false, "kinetic_energy": "In 46%, O 31%"}, {"frequency_cm-1": 82, "symmetry": "Ag", "relative_intensity": null, "raman_active": true, "kinetic_energy": "Ba 63%, In 16%"}, {"frequency_cm-1": 83, "symmetry": "Bg", "relative_intensity": null, "raman_active": true, "kinetic_energy": "Ba 57%, In 31%"}, {"frequency_cm-1": 87, "symmetry": "Ag", "relative_intensity": null, "raman_active": true, "kinetic_energy": "Ba 80%"}, {"frequency_cm-1": 89, "symmetry": "Au (∥ b)", "relative_intensity": 0, "raman_active": false, "kinetic_energy": "In 61%, O 21%"}, {"frequency_cm-1": 102, "symmetry": "Au (∥ b)", "relative_intensity": 0, "raman_active": false, "kinetic_energy": "Ba 34%, In 33%, O 28%"}, {"frequency_cm-1": 103, "symmetry": "Bu (⊥ b)", "relative_intensity": 3, "raman_active": false, "kinetic_energy": "Ba 74%"}, {"frequency_cm-1": 112, "symmetry": "Ag", "relative_intensity": null, "raman_active": true, "kinetic_energy": "In 50%, O 29%"}, {"frequency_cm-1": 114, "symmetry": "Bg", "relative_intensity": null, "raman_active": true, "kinetic_energy": "In 69%, O 22%"}, {"frequency_cm-1": 118, "symmetry": "Bu (⊥ b)", "relative_intensity": 4, "raman_active": false, "kinetic_energy": "Ba 62%, In 19%"}, {"frequency_cm-1": 128, "symmetry": "Bg", "relative_intensity": null, "raman_active": true, "kinetic_energy": "O 67%", "motion": "bends Si₃O₁₀ groups"}, {"frequency_cm-1": 129, "symmetry": "Ag", "relative_intensity": null, "raman_active": true, "kinetic_energy": "In 39%, Ba 34%, O 16%"}, {"frequency_cm-1": 132, "symmetry": "Au (∥ b)", "relative_intensity": 0, "raman_active": false, "kinetic_energy": "O 66%, Ba 17%", "motion": "bends Si₃O₁₀ groups"}, {"frequency_cm-1": 137, "symmetry": "Bg", "relative_intensity": null, "raman_active": true, "kinetic_energy": "In 56%, O 23%, Ba 19%"}, {"frequency_cm-1": 139, "symmetry": "Bu (⊥ b)", "relative_intensity": 0, "raman_active": false, "kinetic_energy": "In 66%, O 19%"}, {"frequency_cm-1": 154, "symmetry": "Ag", "relative_intensity": null, "raman_active": true, "kinetic_energy": "O 75%"}, {"frequency_cm-1": 165, "symmetry": "Bg", "relative_intensity": null, "raman_active": true, "kinetic_energy": "O 61%, Si 30%", "motion": "shifts Si₃O₁₀ groups"}, {"frequency_cm-1": 165, "symmetry": "Bu (⊥ b)", "relative_intensity": 3, "raman_active": false, "kinetic_energy": "O 80%", "motion": "bends Si₃O₁₀ groups"}, {"frequency_cm-1": 168, "symmetry": "Bg", "relative_intensity": null, "raman_active": true, "kinetic_energy": "In 58%, O 29%"}, {"frequency_cm-1": 179, "symmetry": "Ag", "relative_intensity": null, "raman_active": true, "kinetic_energy": "O 59%, In 20%, Si 20%"}, {"frequency_cm-1": 179, "symmetry": "Bg", "relative_intensity": null, "raman_active": true, "kinetic_energy": "O 60%, In 30%"}, {"frequency_cm-1": 182, "symmetry": "Au (∥ b)", "relative_intensity": 21, "raman_active": false, "kinetic_energy": "In 45%, O 38%, Si 17%"}, {"frequency_cm-1": 189, "symmetry": "Ag", "relative_intensity": null, "raman_active": true, "kinetic_energy": "In 70%, O 22%"}, {"frequency_cm-1": 195, "symmetry": "Bu (⊥ b)", "relative_intensity": 13, "raman_active": false, "kinetic_energy": "O 69%"}, {"frequency_cm-1": 201, "symmetry": "Au (∥ b)", "relative_intensity": 0, "raman_active": false, "kinetic_energy": "O 84%"}, {"frequency_cm-1": 203, "symmetry": "Ag", "relative_intensity": null, "raman_active": true, "kinetic_energy": "O 65%, In 26%", "motion": "bends Si₃O₁₀ groups"}, {"frequency_cm-1": 225, "symmetry": "Bu (⊥ b)", "relative_intensity": 14, "raman_active": false, "kinetic_energy": "O 87%", "motion": "bends Si₃O₁₀ groups"}, {"frequency_cm-1": 227, "symmetry": "Ag", "relative_intensity": null, "raman_active": true, "kinetic_energy": "O 75%", "motion": "bends Si₃O₁₀ groups"}, {"frequency_cm-1": 232, "symmetry": "Bu (⊥ b)", "relative_intensity": 12, "raman_active": false, "kinetic_energy": "O 56%, In 27%, Si 15%"}, {"frequency_cm-1": 238, "symmetry": "Au (∥ b)", "relative_intensity": 5, "raman_active": false, "kinetic_energy": "O 56%, In 25%, Si 19%"}, {"frequency_cm-1": 243, "symmetry": "Bg", "relative_intensity": null, "raman_active": true, "kinetic_energy": "O 67%, Si 22%", "motion": "turns Si₃O₁₀ groups"}, {"frequency_cm-1": 255, "symmetry": "Ag", "relative_intensity": null, "raman_active": true, "kinetic_energy": "O 70%, Si 19%"}, {"frequency_cm-1": 275, "symmetry": "Bu (⊥ b)", "relative_intensity": 8, "raman_active": false, "kinetic_energy": "O 65%, In 26%", "motion": "bends Si₃O₁₀ groups"}, {"frequency_cm-1": 277, "symmetry": "Au (∥ b)", "relative_intensity": 0, "raman_active": false, "kinetic_energy": "O 79%", "motion": "bends Si₃O₁₀ groups"}, {"frequency_cm-1": 284, "symmetry": "Bg", "relative_intensity": null, "raman_active": true, "kinetic_energy": "O 80%", "motion": "bends Si₃O₁₀ groups"}, {"frequency_cm-1": 286, "symmetry": "Ag", "relative_intensity": null, "raman_active": true, "kinetic_energy": "O 79%", "motion": "bends Si₃O₁₀ groups"}, {"frequency_cm-1": 295, "symmetry": "Bu (⊥ b)", "relative_intensity": 2, "raman_active": false, "kinetic_energy": "O 56%, Si 35%", "motion": "bends Si₃O₁₀ groups"}, {"frequency_cm-1": 316, "symmetry": "Au (∥ b)", "relative_intensity": 2, "raman_active": false, "kinetic_energy": "O 95%", "motion": "bends Si₃O₁₀ groups"}, {"frequency_cm-1": 323, "symmetry": "Bu (⊥ b)", "relative_intensity": 20, "raman_active": false, "kinetic_energy": "O 71%, In 16%"}, {"frequency_cm-1": 326, "symmetry": "Bg", "relative_intensity": null, "raman_active": true, "kinetic_energy": "O 96%", "motion": "bends Si₃O₁₀ groups"}, {"frequency_cm-1": 330, "symmetry": "Au (∥ b)", "relative_intensity": 3, "raman_active": false, "kinetic_energy": "O 80%", "motion": "bends Si₃O₁₀ groups"}, {"frequency_cm-1": 351, "symmetry": "Bu (⊥ b)", "relative_intensity": 7, "raman_active": false, "kinetic_energy": "O 86%", "motion": "bends Si₃O₁₀ groups"}, {"frequency_cm-1": 354, "symmetry": "Ag", "relative_intensity": null, "raman_active": true, "kinetic_energy": "O 89%", "motion": "bends Si₃O₁₀ groups"}, {"frequency_cm-1": 361, "symmetry": "Ag", "relative_intensity": null, "raman_active": true, "kinetic_energy": "O 78%, Si 18%", "motion": "bends Si₃O₁₀ groups"}, {"frequency_cm-1": 366, "symmetry": "Bu (⊥ b)", "relative_intensity": 8, "raman_active": false, "kinetic_energy": "O 90%", "motion": "bends Si₃O₁₀ groups"}, {"frequency_cm-1": 371, "symmetry": "Bg", "relative_intensity": null, "raman_active": true, "kinetic_energy": "O 78%, Si 17%", "motion": "bends Si₃O₁₀ groups"}, {"frequency_cm-1": 378, "symmetry": "Bg", "relative_intensity": null, "raman_active": true, "kinetic_energy": "O 86%", "motion": "bends Si₃O₁₀ groups"}, {"frequency_cm-1": 382, "symmetry": "Au (∥ b)", "relative_intensity": 1, "raman_active": false, "kinetic_energy": "O 87%", "motion": "bends Si₃O₁₀ groups"}, {"frequency_cm-1": 401, "symmetry": "Ag", "relative_intensity": null, "raman_active": true, "kinetic_energy": "O 87%", "motion": "bends Si₃O₁₀ groups"}, {"frequency_cm-1": 406, "symmetry": "Bg", "relative_intensity": null, "raman_active": true, "kinetic_energy": "O 90%", "motion": "bends Si₃O₁₀ groups"}, {"frequency_cm-1": 416, "symmetry": "Ag", "relative_intensity": null, "raman_active": true, "kinetic_energy": "O 74%, Si 23%", "motion": "bends Si₃O₁₀ groups"}, {"frequency_cm-1": 426, "symmetry": "Au (∥ b)", "relative_intensity": 0, "raman_active": false, "kinetic_energy": "O 85%", "motion": "bends Si₃O₁₀ groups"}, {"frequency_cm-1": 436, "symmetry": "Bu (⊥ b)", "relative_intensity": 0, "raman_active": false, "kinetic_energy": "O 71%, Si 27%", "motion": "bends Si₃O₁₀ groups"}, {"frequency_cm-1": 446, "symmetry": "Au (∥ b)", "relative_intensity": 2, "raman_active": false, "kinetic_energy": "O 58%, Si 36%", "motion": "bends Si₃O₁₀ groups"}, {"frequency_cm-1": 457, "symmetry": "Bu (⊥ b)", "relative_intensity": 2, "raman_active": false, "kinetic_energy": "O 68%, Si 28%", "motion": "bends Si₃O₁₀ groups"}, {"frequency_cm-1": 464, "symmetry": "Ag", "relative_intensity": null, "raman_active": true, "kinetic_energy": "O 64%, Si 34%", "motion": "bends Si₃O₁₀ groups"}, {"frequency_cm-1": 469, "symmetry": "Bg", "relative_intensity": null, "raman_active": true, "kinetic_energy": "O 70%, Si 28%", "motion": "bends Si₃O₁₀ groups"}, {"frequency_cm-1": 478, "symmetry": "Ag", "relative_intensity": null, "raman_active": true, "kinetic_energy": "O 73%, Si 25%", "motion": "bends Si₃O₁₀ groups"}, {"frequency_cm-1": 487, "symmetry": "Au (∥ b)", "relative_intensity": 32, "raman_active": false, "kinetic_energy": "O 81%, Si 17%", "motion": "bends Si₃O₁₀ groups"}, {"frequency_cm-1": 493, "symmetry": "Bu (⊥ b)", "relative_intensity": 24, "raman_active": false, "kinetic_energy": "O 73%, Si 26%", "motion": "bends Si₃O₁₀ groups"}, {"frequency_cm-1": 494, "symmetry": "Bg", "relative_intensity": null, "raman_active": true, "kinetic_energy": "O 75%, Si 23%", "motion": "bends Si₃O₁₀ groups"}, {"frequency_cm-1": 526, "symmetry": "Bu (⊥ b)", "relative_intensity": 16, "raman_active": false, "kinetic_energy": "O 81%, Si 17%", "motion": "bends Si₃O₁₀ groups"}, {"frequency_cm-1": 530, "symmetry": "Au (∥ b)", "relative_intensity": 25, "raman_active": false, "kinetic_energy": "O 74%, Si 24%", "motion": "bends Si₃O₁₀ groups"}, {"frequency_cm-1": 535, "symmetry": "Ag", "relative_intensity": null, "raman_active": true, "kinetic_energy": "O 74%, Si 23%", "motion": "bends Si₃O₁₀ groups"}, {"frequency_cm-1": 545, "symmetry": "Bg", "relative_intensity": null, "raman_active": true, "kinetic_energy": "O 80%, Si 18%", "motion": "bends Si₃O₁₀ groups"}, {"frequency_cm-1": 547, "symmetry": "Au (∥ b)", "relative_intensity": 3, "raman_active": false, "kinetic_energy": "O 96%", "motion": "bends Si₃O₁₀ groups"}, {"frequency_cm-1": 557, "symmetry": "Ag", "relative_intensity": null, "raman_active": true, "kinetic_energy": "O 81%, Si 18%", "motion": "bends Si₃O₁₀ groups"}, {"frequency_cm-1": 569, "symmetry": "Bu (⊥ b)", "relative_intensity": 8, "raman_active": false, "kinetic_energy": "O 83%", "motion": "bends Si₃O₁₀ groups"}, {"frequency_cm-1": 570, "symmetry": "Bg", "relative_intensity": null, "raman_active": true, "kinetic_energy": "O 87%", "motion": "bends Si₃O₁₀ groups"}, {"frequency_cm-1": 658, "symmetry": "Bu (⊥ b)", "relative_intensity": 16, "raman_active": false, "kinetic_energy": "O 54%, Si 46%", "motion": "stretches Si–O symmetrically"}, {"frequency_cm-1": 662, "symmetry": "Ag", "relative_intensity": null, "raman_active": true, "kinetic_energy": "O 51%, Si 49%", "motion": "stretches Si–O symmetrically"}, {"frequency_cm-1": 708, "symmetry": "Au (∥ b)", "relative_intensity": 2, "raman_active": false, "kinetic_energy": "Si 61%, O 39%", "motion": "stretches Si–O"}, {"frequency_cm-1": 714, "symmetry": "Bg", "relative_intensity": null, "raman_active": true, "kinetic_energy": "Si 62%, O 38%", "motion": "stretches Si–O"}, {"frequency_cm-1": 813, "symmetry": "Au (∥ b)", "relative_intensity": 6, "raman_active": false, "kinetic_energy": "O 67%, Si 33%", "motion": "stretches Si–O"}, {"frequency_cm-1": 815, "symmetry": "Bu (⊥ b)", "relative_intensity": 55, "raman_active": false, "kinetic_energy": "O 72%, Si 28%", "motion": "stretches Si–O"}, {"frequency_cm-1": 868, "symmetry": "Ag", "relative_intensity": null, "raman_active": true, "kinetic_energy": "O 87%", "motion": "stretches Si–O"}, {"frequency_cm-1": 877, "symmetry": "Bg", "relative_intensity": null, "raman_active": true, "kinetic_energy": "O 80%, Si 20%", "motion": "stretches Si–O"}, {"frequency_cm-1": 903, "symmetry": "Bu (⊥ b)", "relative_intensity": 84, "raman_active": false, "kinetic_energy": "O 72%, Si 28%", "motion": "stretches Si–O"}, {"frequency_cm-1": 915, "symmetry": "Ag", "relative_intensity": null, "raman_active": true, "kinetic_energy": "O 67%, Si 33%", "motion": "stretches Si–O"}, {"frequency_cm-1": 920, "symmetry": "Au (∥ b)", "relative_intensity": 8, "raman_active": false, "kinetic_energy": "O 72%, Si 28%", "motion": "stretches Si–O"}, {"frequency_cm-1": 926, "symmetry": "Ag", "relative_intensity": null, "raman_active": true, "kinetic_energy": "O 53%, Si 47%", "motion": "stretches Si–O antisymmetrically"}, {"frequency_cm-1": 929, "symmetry": "Bu (⊥ b)", "relative_intensity": 66, "raman_active": false, "kinetic_energy": "O 56%, Si 44%", "motion": "stretches Si–O antisymmetrically"}, {"frequency_cm-1": 931, "symmetry": "Bg", "relative_intensity": null, "raman_active": true, "kinetic_energy": "O 66%, Si 34%", "motion": "stretches Si–O"}, {"frequency_cm-1": 971, "symmetry": "Bu (⊥ b)", "relative_intensity": 4, "raman_active": false, "kinetic_energy": "O 72%, Si 28%", "motion": "stretches Si–O"}, {"frequency_cm-1": 976, "symmetry": "Ag", "relative_intensity": null, "raman_active": true, "kinetic_energy": "O 71%, Si 29%", "motion": "stretches Si–O"}, {"frequency_cm-1": 992, "symmetry": "Bg", "relative_intensity": null, "raman_active": true, "kinetic_energy": "O 58%, Si 42%", "motion": "stretches Si–O antisymmetrically"}, {"frequency_cm-1": 996, "symmetry": "Ag", "relative_intensity": null, "raman_active": true, "kinetic_energy": "O 58%, Si 42%", "motion": "stretches Si–O antisymmetrically"}, {"frequency_cm-1": 1015, "symmetry": "Au (∥ b)", "relative_intensity": 100, "raman_active": false, "kinetic_energy": "O 68%, Si 32%", "motion": "stretches Si–O antisymmetrically"}, {"frequency_cm-1": 1024, "symmetry": "Au (∥ b)", "relative_intensity": 0, "raman_active": false, "kinetic_energy": "O 70%, Si 30%", "motion": "stretches Si–O antisymmetrically"}, {"frequency_cm-1": 1030, "symmetry": "Bu (⊥ b)", "relative_intensity": 67, "raman_active": false, "kinetic_energy": "O 77%, Si 23%", "motion": "stretches Si–O"}, {"frequency_cm-1": 1045, "symmetry": "Ag", "relative_intensity": null, "raman_active": true, "kinetic_energy": "O 85%, Si 15%", "motion": "stretches Si–O"}, {"frequency_cm-1": 1049, "symmetry": "Bg", "relative_intensity": null, "raman_active": true, "kinetic_energy": "O 76%, Si 24%", "motion": "stretches Si–O antisymmetrically"}, {"frequency_cm-1": 1088, "symmetry": "Bu (⊥ b)", "relative_intensity": 5, "raman_active": false, "kinetic_energy": "O 65%, Si 35%", "motion": "stretches Si–O"}]}, "structure": {"cell": {"a": 5.34, "b": 11.995, "c": 6.651, "beta": 106.5}, "sites": [["Ba", "2e", 0.2442, 0.25, 0.4781], ["In", "4f", 0.1569, 0.6, 0.1785], ["Si", "2e", 0.423, 0.25, 0.0115], ["Si", "4f", 0.3005, 0.5569, 0.709], ["O", "2e", 0.122, 0.25, 0.8686], ["O", "2e", 0.6387, 0.25, 0.8828], ["O", "4f", 0.0952, 0.5475, 0.8535], ["O", "4f", 0.1493, 0.6177, 0.4921], ["O", "4f", 0.4399, 0.0592, 0.6918], ["O", "4f", 0.4612, 0.1419, 0.1651]], "relaxed_in": "r²SCAN", "starting_structure": "a guess, made by putting other elements into another crystal's structure, and relaxing or resizing it with learned potentials"}, "ground_state": {"method": "r²SCAN", "program": "dft", "energy_above_hull_meV_per_atom": 0, "magnetic_order": "none"}, "notes_on_the_results": {"notes": ["The second strongest line, at 903 cm⁻¹, is 84% as strong as the strongest, so a small error could make them change places.", "The Born charges, as means over directions and each element's atoms, are 2.72 for Ba, 3.39 for In, 3.27 for Si and −1.93 for O. A line's dipole needn't follow from the mean Born charges, since their principal values run from −2.91 to −1.29 for O."]}, "run_times": {"this_property": ["r²SCAN DFPT Γ-point phonons, permittivity and Born charges with their ground state (32 atoms, 24 k-points, further k-points of its own for the field's response): 57 s on 16 vCPUs (AMD EPYC)."]}}